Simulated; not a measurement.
{"title": "Diffusion of Pd through ZrSi₂, as an interstitial", "series": ["Guests in ZrSi₂, between the sites", "Pd in silicides, between the sites"], "method": "Plane-wave PAW DFT in our DFT code, in a neutral periodic cell of the ideal crystal, of fixed size, at 0 K, with no zero-point energy or spin–orbit coupling. The learned potential PET-MAD-S 1.6 proposed starting structures, and gives none of the values. r²SCAN relaxed them with quicker settings: a 2×2×2 k-mesh, a smearing of 0.2 eV, coarser grids, larger cores for a host's late metals, and plane waves that fade out around 390 eV. r²SCAN's energies are single points at those structures, on a 5×5×5 mesh (interpolated from a coarser one) with that cutoff at 390 eV and a search for lower electronic and magnetic states, and are extrapolated from a smearing of 0.1 eV to none. PBEsol, RPBE and optB86b-vdW gave single points on the coarse mesh, with spin only where r²SCAN has moments and with those structures stretched to each one's own lattice, and take r²SCAN's correction for the mesh.", "search": "The potential found 13 forms and tried 82 paths between them. r²SCAN then made 12 relaxations, screened the saddles that could matter by single points, and made 8 climbing-image elastic bands, from bent starts. No saddle's vibrations were calculated. The search lets the guest push out a host atom that stays near, but adds no other defect to the ideal crystal. This is diffusion through the perfect lattice, while in a real film grain boundaries are often much faster.", "definitions": "The migration barrier is the highest saddle of the lowest path found on which the guest can travel without end, over the defect's lowest form. The highest saddle over the guest's own element is the solution energy plus the barrier. The guest comes from face-centred cubic Pd. A relaxation volume is by how much the defect would swell the crystal at a fixed shape (which the bulk modulus also assumes), and directions are on the conventional cell's three axes.", "known_errors": "Interstitials' barriers in compounds haven't been checked against measurements. In tests, a final mesh 1.6 times as dense moved 9 barriers by 0.01 eV on average (0.4% of their size, and 0.03 eV at most), and 21 vacancies' formation energies by 0.03 eV on average (1.4% of their size, and 0.13 eV at most). Cells of twice the size moved 14 barriers by 0.09 eV on average (3.0% of their size, and 0.39 eV at most), and 12 vacancies' formation energies by 0.07 eV on average (2.3% of their size, and 0.29 eV at most). VASP in our DFT code's place moved 7 barriers by 0.01 eV on average (0.3% of their size, and 0.02 eV at most), and 4 vacancies' formation energies by 0.01 eV on average (0.3% of their size, and 0.02 eV at most). The search can miss a lower path or form. Of 53 routes that a test searched again, twice as hard and with other potentials, 4 ended with a saddle or a resting form over 0.1 eV lower, and 2 with one that much higher, by up to 23% of the barrier. ", "host": {"name": "ZrSi₂", "structure": "ZrSi₂ type (C49)", "space_group": "Cmcm (63)", "r²SCAN lattice constants, Å": [3.688, 14.868, 3.666], "r²SCAN bulk modulus, GPa": 133, "supercell": "120 sites, at least 13.93 Å from their images", "formation energy, eV per atom": {"r²SCAN": -0.66, "PBEsol": -0.76, "RPBE": -0.63, "optB86b-vdW": -0.67}, "r²SCAN mean Bader charges, e": {"Zr": 1.44, "Si": -0.72}, "r²SCAN chemical potentials, in eV from the pure elements'": {"Zr-rich (where Si vacancies cost nothing)": {"Zr": -0.4, "Si": -0.79}, "Si-rich": {"Zr": -1.99, "Si": 0.0}}}, "values": {"migration barrier, eV": {"r²SCAN": 2.45, "PBEsol": 2.42, "RPBE": 2.29, "optB86b-vdW": 2.41}, "solution energy, eV": {"r²SCAN": -0.23, "PBEsol": -0.16, "RPBE": -0.08, "optB86b-vdW": -0.04}, "highest saddle over the guest's own element, eV": {"r²SCAN": 2.22, "PBEsol": 2.27, "RPBE": 2.22, "optB86b-vdW": 2.38}, "directions": "That barrier is for travel within the (0 1 0) plane or any equivalent.", "migration barrier in all three dimensions (an upper bound), eV": {"r²SCAN": 5.0, "PBEsol": 5.19, "RPBE": 4.74, "optB86b-vdW": 4.77}, "agreement": "r²SCAN, PBEsol, RPBE and optB86b-vdW put the migration barrier from 2.29 to 2.45 eV, a spread of 7% of r²SCAN's value."}, "rates": {"about": "Each is log₁₀ of a rate in s⁻¹, as ν exp(−E/kT) with that functional's energy. ν is 4.1 THz, the frequency in a sine-shaped well of the limiting hop's r²SCAN height, length and mass. That leaves out the entropy and the number of equivalent hops, which can add two or more decades, and an error of 0.1 eV is 0.75 decades at 400 °C.", "one interstitial's passages over the highest saddle": {"100 °C": {"r²SCAN": -20.5, "PBEsol": -20.1, "RPBE": -18.4, "optB86b-vdW": -20.0}, "400 °C": {"r²SCAN": -5.7, "PBEsol": -5.5, "RPBE": -4.6, "optB86b-vdW": -5.5}, "800 °C": {"r²SCAN": 1.1, "PBEsol": 1.2, "RPBE": 1.8, "optB86b-vdW": 1.3}}}, "the lowest form, in r²SCAN": {"form": "The guest lies off the sites, 2.0 Å from the nearest.", "guest's nearest atoms' distances, Å": {"Si": [2.33, 2.33, 2.33, 2.33, 2.34], "Zr": [2.96, 2.98, 2.98, 2.98, 2.98]}, "guest's Bader charge, e": -1.75, "guest's Bader volume, Å³": 18.7, "guest's moment, μB": 0.0, "relaxation volume, Å³": 17.6, "atoms around the guest (x y z from it, Å)": "Si 0.00 0.83 -2.17; Si 0.00 0.83 2.17; Si -2.17 0.85 0.00; Si 2.17 0.85 0.00; Si 0.00 -2.34 0.00; Zr 0.00 2.96 0.00; Zr -1.88 -1.36 1.88; Zr 1.88 -1.36 1.88; Zr 1.88 -1.36 -1.88; Zr -1.88 -1.36 -1.88"}, "the highest saddle, in r²SCAN": {"on a hop in which": "an atom of Si moves 1.99 Å and an atom of Si moves 1.98 Å", "guest's nearest atoms' distances, Å": {"Si": [2.29, 2.31, 2.42, 2.61, 2.68], "Zr": [2.8, 2.81]}, "guest's Bader charge, e": -1.23, "guest's Bader volume, Å³": 18.2, "guest's moment, μB": 0.0, "relaxation volume, Å³": 18.4, "atoms around the guest (x y z from it, Å)": "Si -0.49 0.84 2.07; Si -2.05 -0.67 0.81; Si 1.73 -0.01 -1.69; Si -1.96 0.00 -1.72; Si 1.82 -0.05 1.97; Zr -0.19 -2.23 -1.70; Zr 1.72 2.21 0.22; Zr -2.05 2.19 0.20; Zr -0.16 -2.19 2.09; Si -0.16 2.90 -1.62; Si 1.66 -2.89 0.20; Si -0.15 0.00 -3.49"}, "path": {"about": "Energies here are r²SCAN's with the quicker settings, over form A, which is the lowest with the final ones. These hops can be repeated without end, and each round advances the guest by 3.69 Å along [1 0 0] on average.", "forms": {"A": {"energy, eV": 0.0, "form": "The guest lies off the sites, 2.0 Å from the nearest."}, "B": {"energy, eV": 1.67, "form": "The guest is on a site of Si, 0.18 Å from its centre. An atom of Si lies off the sites, 2.26 Å from the guest."}, "C": {"energy, eV": 1.66, "form": "The guest is on a site of Si, 0.18 Å from its centre. An atom of Si lies off the sites, 2.25 Å from the guest."}}, "hops": [{"from": "A", "to": "B", "in which": "the guest moves 1.9 Å and an atom of Si moves 1.82 Å", "top, eV": 2.22}, {"from": "B", "to": "C", "in which": "an atom of Si moves 1.99 Å and an atom of Si moves 1.98 Å", "top, eV": 2.44}, {"from": "C", "to": "B", "in which": "an atom of Si moves 1.99 Å and an atom of Si moves 1.98 Å", "top, eV": 2.44}, {"from": "B", "to": "A", "in which": "the guest moves 1.9 Å and an atom of Si moves 1.82 Å", "top, eV": 2.22}]}, "run_times": ["r²SCAN relaxation of the perfect supercell, in our DFT code (120 atoms): 83 s on 16 vCPUs (AMD EPYC).", "r²SCAN single points at the full cutoff, on the fine mesh with a search for lower electronic states, and on the coarse mesh, in our DFT code, 6 runs (120 to 121 atoms): 27 to 34 s each on one H100.", "single points in PBEsol, RPBE, optB86b-vdW, in our DFT code, 2 runs (120 to 121 atoms): 9 to 34 s each on one H100.", "relaxations of a reference crystal or molecule in each functional, in our DFT code, 8 runs (1 to 8 atoms): 5 to 55 s each on 8 vCPUs (AMD EPYC, Intel Xeon).", "a search for forms and paths with the learned potential PET-MAD-S 1.6, which only proposes structures (121 atoms): 1,320 s on 8 vCPUs (Intel Xeon).", "a stretch of the search for the lowest path, which is many r²SCAN relaxations and elastic bands, in our DFT code (121 atoms): 176 s on one H100."]}